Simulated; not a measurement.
{"series": "Adsorption of Ga(NMe2)3 on bare oxides", "what_changes": "the oxide", "about": "These values are gathered from the members' own records, and the series may have further members that aren't given here. A pair of members is compared in the methods that have both. The methods disagree on it if two put it in opposite orders, each by more than any stated margin, and it's otherwise too close to tell if one is within that margin. Signs are counted likewise. A percentage is null where the mean size is within the margin. Agreement between methods doesn't show that they're right.", "quantities": [{"quantity": "adsorption energy, in eV", "methods_and_checks": ["Plane-wave PAW DFT, with one adsorbate in a periodic slab's cell. A learned potential proposed the poses, r²SCAN+rVV10 relaxed the best, and the other functionals took its lowest structure, which they relaxed again on metals and left as it was elsewhere, so another form may be lower in them. Each value is for the lowest structure found in which the adsorbate stays whole, counted from the clean slab and the free adsorbate, and is negative for binding. A member that reacted in every start, or in effect in its lowest structure, is missing. Reactions weren't searched for and no barrier was calculated, so a member with no remark on a lower product may be only metastable too. Members can also differ in their cell, as each one's coverage shows, and unlike surfaces in their slab's thickness and in how fully they're ended."], "members": [{"member": "bare wurtzite ZnO(10-10)", "note": "0.7 per nm²; Ga bonded to the surface's O at 1.91 Å; counted from the monomer, though its vapour can be largely dimers; its class is unchecked against measurements", "r²SCAN+rVV10": -3.46, "rev-vdW-DF2": -2.92, "RPBE-D3": -3.37, "HSE06-D3": -3.41, "ωB97M-V": -3.47}, {"member": "bare β-Ga₂O₃(010)", "note": "0.7 per nm²; Ga bonded to the surface's O at 1.88 Å; counted from a metastable form of the clean slab; counted from the monomer, though its vapour can be largely dimers; the search also met a lower product of a reaction, at -5.16 eV in r²SCAN+rVV10; its class is unchecked against measurements", "r²SCAN+rVV10": -5.08, "rev-vdW-DF2": -4.37, "RPBE-D3": -4.07, "HSE06-D3": -5.04, "ωB97M-V": -5.15}, {"member": "bare bixbyite In₂O₃(111)", "note": "0.6 per nm²; Ga bonded to the surface's O at 1.89 Å; counted from the monomer, though its vapour can be largely dimers; its class is unchecked against measurements; its own record has a doubt", "r²SCAN+rVV10": -3.56, "rev-vdW-DF2": -2.95, "RPBE-D3": -2.75, "HSE06-D3": -3.63}], "agreement": {"margin": 0.05, "all methods": {"on_each_member's_sign": {"agree": 3, "disagree": 0}, "on_each_pair's_order": {"agree": 2, "disagree": 1}}, "rev-vdW-DF2 against r²SCAN+rVV10": {"on_each_member's_sign": {"agree": 3, "disagree": 0}, "on_each_pair's_order": {"agree": 2, "disagree": 0, "too_close_to_tell": 1}, "mean_difference": 0.62, "mean_absolute_difference_as_percent_of_the_mean_size": 15.4, "mean_absolute_difference_in_changes_between_members_as_percent_of_their_mean_size": 10.5}, "RPBE-D3 against r²SCAN+rVV10": {"on_each_member's_sign": {"agree": 3, "disagree": 0}, "on_each_pair's_order": {"agree": 2, "disagree": 1}, "mean_difference": 0.637, "mean_absolute_difference_as_percent_of_the_mean_size": 15.8, "mean_absolute_difference_in_changes_between_members_as_percent_of_their_mean_size": 56.8}, "HSE06-D3 against r²SCAN+rVV10": {"on_each_member's_sign": {"agree": 3, "disagree": 0}, "on_each_pair's_order": {"agree": 3, "disagree": 0}, "mean_difference": 0.00667, "mean_absolute_difference_as_percent_of_the_mean_size": 1.3, "mean_absolute_difference_in_changes_between_members_as_percent_of_their_mean_size": 7.4}, "ωB97M-V against r²SCAN+rVV10": {"on_each_member's_sign": {"agree": 2, "disagree": 0}, "on_each_pair's_order": {"agree": 1, "disagree": 0}, "mean_difference": -0.04, "mean_absolute_difference_as_percent_of_the_mean_size": 0.9, "mean_absolute_difference_in_changes_between_members_as_percent_of_their_mean_size": 3.7}}}]}